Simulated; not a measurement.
{"series": "Adsorption of the hydrides of Ge, As, Se and Br on bare NiSi(010), in the setting Pnma, whose b is the shortest axis", "what_changes": "the element", "about": "These values are gathered from the members' own records, and the series may have further members that aren't given here. A pair of members is compared in the methods that have both. The methods disagree on it if two put it in opposite orders, each by more than any stated margin, and it's otherwise too close to tell if one is within that margin. Signs are counted likewise. A percentage is null where the mean size is within the margin. Agreement between methods doesn't show that they're right.", "quantities": [{"quantity": "adsorption energy, in eV", "methods_and_checks": ["Plane-wave PAW DFT, with one adsorbate in a periodic slab's cell. A learned potential proposed the poses, r²SCAN+rVV10 relaxed the best, and the other functionals took its lowest structure, which they relaxed again on metals and left as it was elsewhere, so another form may be lower in them. Each value is for the lowest structure found in which the adsorbate stays whole, counted from the clean slab and the free adsorbate, and is negative for binding. A member that reacted in every start, or in effect in its lowest structure, is missing. Reactions weren't searched for and no barrier was calculated, so a member with no remark on a lower product may be only metastable too. Members can also differ in their cell, as each one's coverage shows, and unlike surfaces in their slab's thickness and in how fully they're ended."], "members": [{"member": "GeH4", "note": "0.9 per nm²; Ge bonded to the surface's Ni at 2.35 Å, with 2 Ge–H bonds much stretched; counted from a metastable form of the clean slab; the search also met a lower product of a reaction, at -1.79 eV in r²SCAN+rVV10; its class is unchecked against measurements; its own record has a doubt", "r²SCAN+rVV10": -0.83, "rev-vdW-DF2": -0.71, "vdW-DF2": 0.07, "RPBE": -0.11}, {"member": "AsH3", "note": "0.9 per nm²; As bonded to the surface's Ni at 2.33 Å; counted from a metastable form of the clean slab; the search also met a lower product of a reaction, at -2.83 eV in r²SCAN+rVV10; its class is unchecked against measurements; its own record has a doubt", "r²SCAN+rVV10": -0.99, "rev-vdW-DF2": -0.81, "vdW-DF2": -0.36, "RPBE": -0.4}, {"member": "H2Se", "note": "0.9 per nm²; Se bonded to the surface's Ni at 2.42 Å; counted from a metastable form of the clean slab; the search also met a lower product of a reaction, at -3.25 eV in r²SCAN+rVV10; its class is unchecked against measurements", "r²SCAN+rVV10": -0.86, "vdW-DF2": -0.36, "RPBE": -0.31}, {"member": "HBr", "note": "0.9 per nm²; Br bonded to the surface's Ni at 2.58 Å; counted from a metastable form of the clean slab; the search also met a lower product of a reaction, at -2.37 eV in r²SCAN+rVV10; its class is unchecked against measurements", "r²SCAN+rVV10": -0.43, "rev-vdW-DF2": -0.27, "vdW-DF2": -0.19, "RPBE": -0.02}], "agreement": {"margin": 0.05, "all methods": {"on_each_member's_sign": {"agree": 2, "disagree": 1, "too_close_to_tell": 1}, "on_each_pair's_order": {"agree": 3, "disagree": 1, "too_close_to_tell": 2}}, "vdW-DF2 against r²SCAN+rVV10": {"on_each_member's_sign": {"agree": 3, "disagree": 1}, "on_each_pair's_order": {"agree": 3, "disagree": 1, "too_close_to_tell": 2}, "mean_difference": 0.568, "mean_absolute_difference_as_percent_of_the_mean_size": 73.0, "mean_absolute_difference_in_changes_between_members_as_percent_of_their_mean_size": 123.4}, "RPBE against r²SCAN+rVV10": {"on_each_member's_sign": {"agree": 3, "disagree": 0, "too_close_to_tell": 1}, "on_each_pair's_order": {"agree": 5, "disagree": 0, "too_close_to_tell": 1}, "mean_difference": 0.568, "mean_absolute_difference_as_percent_of_the_mean_size": 73.0, "mean_absolute_difference_in_changes_between_members_as_percent_of_their_mean_size": 56.7}, "rev-vdW-DF2 against r²SCAN+rVV10": {"on_each_member's_sign": {"agree": 3, "disagree": 0}, "on_each_pair's_order": {"agree": 3, "disagree": 0}, "mean_difference": 0.153, "mean_absolute_difference_as_percent_of_the_mean_size": 20.4, "mean_absolute_difference_in_changes_between_members_as_percent_of_their_mean_size": 10.7}}}]}